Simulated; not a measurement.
{"material": "amorphous As₂₉Ge₁₈Ga₉S₃₅.₂Te₈.₈", "family": "chalcogenide glasses", "design": {"Ge": 18, "As": 29, "Sb": 0, "Si": 0, "Ga": 9, "chalcogens": {"S": 80, "Te": 20}}, "nominal_atomic_percent": {"As": 29, "Ge": 18, "Ga": 9, "S": 35.2, "Te": 8.8}, "method": "One small cell of this glass, which a learned potential quenched from the melt. r²SCAN-D3 in the DFT code relaxed the atoms without spin, in a cell whose volume the potential had set, and HSE06 was run on the result. A gap lies between a cell's highest filled and lowest empty levels at Γ. The gap without tail states leaves about four orbitals per hundred atoms out of each band. The formation energy is from the elements' crystals, with no correction. The quench is many orders of magnitude faster than any real melt's, and the glass has no hydrogen or pores, so a deposited film may be denser or lighter. This composition may crystallise or unmix when it is really melted. In tests r²SCAN-D3 lowered the potential's resting cells by 20 to 75 meV/atom, so the potential's structures are approximate.", "check_against_measurements": "None of these values has been checked against measurements.", "atoms_in_the_cell": {"As": 23, "Ga": 7, "Ge": 14, "S": 28, "Te": 7}, "shows_crystalline_order": false, "formation_energy_ev_per_atom": -0.178, "r2scan_gap_ev": 0.706, "r2scan_gap_without_tail_states_ev": 1.625, "hse06_gap_ev": 1.036, "hse06_gap_without_tail_states_ev": 2.058, "relaxation": {"converged": true, "steps": 13, "energy_change_ev": -2.104, "largest_force_left_ev_per_angstrom": 0.045}, "structure_from_the_learned_potential": {"cubic_cell_side_angstrom": 12.803, "positions_angstrom": {"As": [[7.458, 2.076, 8.094], [0.419, 8.509, 0.505], [9.437, 0.544, 5.95], [3.443, 3.636, 0.235], [1.582, 10.542, 3.201], [0.762, 1.4, 11.899], [3.329, 7.434, 11.486], [0.586, 5.169, 10.525], [5.388, 12.776, 0.169], [3.093, 3.095, 6.353], [2.983, 2.325, 8.744], [12.537, 11.972, 4.217], [2.64, 7.598, 1.049], [1.447, 10.982, 0.702], [0.141, 3.655, 8.638], [12.222, 12.425, 0.212], [5.883, 0.37, 7.014], [3.011, 4.96, 10.858], [1.895, 1.928, 1.187], [10.296, 2.034, 1.97], [11.573, 11.211, 10.858], [1.352, 4.836, 6.731], [1.025, 8.238, 10.938]], "Ga": [[8.89, 9.588, 6.141], [8.696, 11.522, 0.713], [12.286, 8.672, 6.047], [3.057, 8.176, 5.727], [7.204, 6.362, 8.885], [10.57, 10.571, 3.612], [10.688, 11.908, 7.571]], "Ge": [[6.24, 3.516, 1.514], [3.219, 12.708, 1.29], [8.694, 4.038, 2.156], [10.692, 6.475, 8.637], [4.672, 5.778, 3.666], [11.038, 1.279, 4.25], [2.081, 5.247, 1.463], [12.428, 3.606, 12.15], [1.524, 1.42, 5.186], [9.361, 5.368, 11.738], [6.789, 9.728, 11.563], [5.761, 9.564, 7.383], [6.378, 4.326, 4.809], [4.826, 0.753, 9.201]], "S": [[4.457, 7.958, 3.939], [11.278, 0.175, 9.518], [8.45, 11.282, 11.268], [10.405, 8.515, 4.727], [9.673, 10.009, 8.154], [8.534, 4.754, 4.312], [5.708, 8.116, 9.11], [12.598, 11.012, 6.382], [1.074, 7.937, 4.648], [10.52, 7.054, 10.805], [5.736, 2.536, 3.58], [8.467, 0.813, 1.631], [10.252, 3.294, 11.625], [5.606, 5.772, 1.617], [7.316, 5.358, 10.925], [3.665, 10.089, 6.841], [9.361, 5.932, 1.096], [12.481, 7.606, 8.022], [2.623, 4.796, 3.593], [8.731, 11.553, 4.686], [8.874, 6.801, 7.449], [6.568, 1.841, 10.147], [6.913, 11.433, 8.014], [10.345, 10.159, 1.424], [12.408, 2.803, 5.095], [12.689, 4.692, 1.322], [6.876, 8.729, 5.697], [10.829, 4.29, 8.193]], "Te": [[3.559, 12.196, 3.812], [4.5, 11.466, 10.84], [6.02, 4.263, 7.494], [6.265, 10.594, 1.423], [3.225, 6.41, 7.697], [1.245, 10.712, 10.069], [1.608, 0.404, 7.691]]}}, "structure_relaxed_by_dft": {"cubic_cell_side_angstrom": 12.803, "positions_angstrom": {"As": [[7.792, 2.007, 8.215], [0.698, 8.585, 0.76], [9.616, 0.434, 5.875], [3.389, 3.658, 0.141], [1.625, 10.637, 3.231], [0.562, 1.43, 11.775], [3.208, 7.286, 11.328], [0.467, 5.102, 10.425], [5.347, 0.085, 0.204], [3.162, 3.402, 6.466], [2.838, 2.348, 8.756], [12.337, 11.487, 4.126], [2.898, 7.527, 0.971], [1.333, 11.115, 0.721], [0.1, 3.56, 8.561], [12.058, 12.507, 0.203], [6.009, 0.475, 7.134], [2.878, 4.828, 10.762], [1.668, 2.085, 1.045], [10.319, 1.89, 1.978], [11.405, 11.22, 10.87], [1.186, 4.877, 6.731], [0.828, 8.088, 11.119]], "Ga": [[8.879, 9.438, 6.311], [8.589, 11.63, 0.904], [12.236, 8.53, 6.023], [2.995, 7.988, 5.666], [7.198, 6.48, 8.935], [10.31, 10.196, 3.542], [10.809, 11.886, 7.578]], "Ge": [[6.347, 3.215, 1.535], [3.087, 0.126, 1.186], [8.694, 4.044, 2.249], [10.649, 6.41, 8.652], [4.743, 5.724, 3.59], [11.282, 1.022, 4.149], [2.107, 5.225, 1.5], [12.276, 3.678, 12.121], [1.976, 1.492, 5.505], [9.233, 5.49, 11.848], [7.128, 10.504, 10.994], [5.682, 9.503, 7.17], [6.445, 4.374, 4.804], [4.968, 1.203, 9.229]], "S": [[4.401, 7.863, 3.885], [11.433, 0.182, 9.465], [8.611, 12.162, 11.506], [10.305, 8.29, 4.822], [9.787, 10.02, 8.241], [8.576, 4.89, 4.361], [5.646, 8.13, 8.946], [12.663, 10.879, 6.314], [1.006, 7.907, 4.59], [10.487, 7.027, 10.825], [5.917, 2.495, 3.74], [8.445, 0.703, 2.162], [10.078, 3.4, 11.697], [5.661, 5.55, 1.593], [7.153, 5.644, 11.032], [3.6, 9.991, 6.645], [9.347, 5.995, 1.202], [12.467, 7.489, 8.014], [2.713, 4.678, 3.613], [8.747, 11.393, 4.83], [8.843, 6.854, 7.487], [6.75, 2.15, 10.229], [6.756, 11.339, 8.043], [9.993, 9.938, 1.379], [0.065, 2.438, 4.811], [12.653, 4.803, 1.31], [6.905, 8.672, 5.564], [10.776, 4.25, 8.154]], "Te": [[3.376, 12.662, 3.834], [4.526, 11.852, 10.723], [6.258, 4.091, 7.453], [6.115, 10.572, 1.124], [3.104, 6.361, 7.737], [1.117, 10.5, 10.175], [2.015, 0.109, 7.693]]}}, "run_times": ["a learned potential's quench at 0.5 K/ps in LAMMPS, 4 melts to a run, 4 runs (400 to 401 atoms): 7,686 to 8,799 s each on 4 vCPUs (AMD EPYC).", "a learned potential's quench of 6 small cells in LAMMPS (79 atoms): 335 s on 4 vCPUs (AMD EPYC).", "r²SCAN-D3 relaxation, 6 runs (79 to 80 atoms): 101 to 228 s each on 16 vCPUs (AMD EPYC).", "r²SCAN-D3 single point, 6 runs (79 to 80 atoms): 9 to 15 s each on 16 vCPUs (AMD EPYC).", "HSE06 single point, 6 runs (79 to 80 atoms): 21 to 36 s each on 16 vCPUs (AMD EPYC)."]}